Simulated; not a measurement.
{"title": "Ordered monolayers of R–COOH (R = biphenyl-4-yl) on bare TiN(100)", "method": "Plane-wave PAW DFT in VASP 6.6.1, at 0 K with no vibrations. rev-vdW-DF2 relaxed the structures, and r²SCAN+rVV10, optB88-vdW and BEEF-vdW are single points on those. The three vdW-DFs use VASP's recommended PAW datasets at 500 eV, and r²SCAN+rVV10 harder ones at 600 eV. The single points have real-space projectors, a dipole correction and on a metal a finer mesh of k-points than the relaxations. Smearing is Gaussian, of 0.15 eV on a metal and otherwise 0.03, and energies are extrapolated to none. At each density, rigid molecules with extended chains were packed from random starts, the learned potential PET-MAD-S with D3 relaxed and varied the best of those, and DFT relaxed the lowest few. The free molecule is the lowest of up to four conformers, with its chain extended.", "known_errors": "This kind of calculation missed our marks against measured monolayers, each of which was compared at its measured density, or else at the one with the lowest energy per molecule. For 33 layers the change of work function was off by 0.5 to 0.6 eV (69 to 87%, by the functional), mostly too negative, which is about as poor as guessing one value. Only 8 of those were measured from a clean face, and there rev-vdW-DF2 was off by 0.4 eV (56%). The tilts of 22 were off by 23° (109%), mostly too large. The thicknesses of 13 were off by 18%, and the densities of 18 by 19%, both mostly too small. The energies are unchecked. A second, harder search of 55 random layers found a packing over 0.1 eV lower for 3 of them, by up to 0.3 eV (16%). It moved their changes of work function, which depend strongly on the packing, by about 0.14 eV (12%) on average, and by up to 1.6 eV. Finer k-points moved 16 layers' energies by at most 0.02 eV (0.3% on average). The layer is a perfect crystal with at most three molecules in its cell, on a flat face. So small a cell can space the heads unevenly, which overstates a layer's crowding. A real layer has disordered chains, domains and pinholes, and may rebuild the face, as thiolates do on Cu, Ag and Au by binding adatoms. The search started from the stated form of the head, with acidic protons free to move, so another form may be lower. No barrier to forming the layer, or to its falling apart, was calculated. The energies leave out the entropy that a gas loses on binding, and any solvent, so they don't by themselves say which density forms. ", "face": {"name": "bare TiN(100)", "made": "The slab was cut from the bulk crystal, with 4 atomic layers. The lowest 2 are held at the bulk's places. It keeps the lattice constants of r²SCAN+rVV10, and was relaxed again in each layer's own cell."}, "molecule": {"formula": "C₁₃H₁₀O₂", "smiles": "OC(=O)c1ccc(cc1)c1ccccc1", "R": "biphenyl-4-yl"}, "equation": "R–COOH → RCOO* + ½ H₂", "notation": "* marks what is on the face, and a negative energy is downhill from the clean face and the gas. A tilt is from the face's normal, and the thickness runs from the clean face's highest atom to each molecule's highest, both other than H, and is averaged over the cell's molecules. The change of work function is that of the vacuum level over the face, against that under the slab.", "layers": [{"molecules_per_nm²": 4.48, "area_per_molecule_Å²": 22.3, "molecules_in_the_cell": 2, "k_points": "6×6", "energy_of_the_equation_per_molecule_eV": {"rev-vdW-DF2": -2.95, "r²SCAN+rVV10": -3.26, "optB88-vdW": -3.39, "BEEF-vdW": -2.58}, "energy_per_area_in_rev-vdW-DF2_eV_per_nm²": -13.2, "change_of_work_function_eV": {"rev-vdW-DF2": -0.21, "r²SCAN+rVV10": -0.09, "optB88-vdW": -0.17, "BEEF-vdW": -0.09}, "work_function_of_the_clean_slab_eV": {"rev-vdW-DF2": 3.19, "r²SCAN+rVV10": 2.78, "optB88-vdW": 3.18, "BEEF-vdW": 3.14}, "tilt_of_each_tail_degrees": [2, 1], "thickness_Å": 11.2, "each_molecule's_bonds_to_the_face_Å": ["O–Ti 2.05, O–Ti 2.07", "O–Ti 2.07, O–Ti 2.07"], "packings_relaxed_with_the_potential": 80, "DFT's_other_packings_above_it_eV_per_molecule": [0.0, 0.01]}, {"molecules_per_nm²": 3.74, "area_per_molecule_Å²": 26.8, "molecules_in_the_cell": 1, "k_points": "7×10", "energy_of_the_equation_per_molecule_eV": {"rev-vdW-DF2": -2.86, "r²SCAN+rVV10": -3.14, "optB88-vdW": -3.27, "BEEF-vdW": -2.62}, "energy_per_area_in_rev-vdW-DF2_eV_per_nm²": -10.7, "change_of_work_function_eV": {"rev-vdW-DF2": -0.15, "r²SCAN+rVV10": -0.04, "optB88-vdW": -0.13, "BEEF-vdW": -0.03}, "work_function_of_the_clean_slab_eV": {"rev-vdW-DF2": 3.2, "r²SCAN+rVV10": 2.79, "optB88-vdW": 3.2, "BEEF-vdW": 3.15}, "tilt_of_each_tail_degrees": [24], "thickness_Å": 10.5, "each_molecule's_bonds_to_the_face_Å": ["O–Ti 2.07, O–Ti 2.07"], "packings_relaxed_with_the_potential": 68, "DFT's_other_packings_above_it_eV_per_molecule": [0.0]}, {"molecules_per_nm²": 3.2, "area_per_molecule_Å²": 31.2, "molecules_in_the_cell": 2, "k_points": "5×6", "energy_of_the_equation_per_molecule_eV": {"rev-vdW-DF2": -2.79, "r²SCAN+rVV10": -3.1, "optB88-vdW": -3.21, "BEEF-vdW": -2.5}, "energy_per_area_in_rev-vdW-DF2_eV_per_nm²": -8.9, "change_of_work_function_eV": {"rev-vdW-DF2": 0.11, "r²SCAN+rVV10": 0.24, "optB88-vdW": 0.15, "BEEF-vdW": 0.23}, "work_function_of_the_clean_slab_eV": {"rev-vdW-DF2": 3.19, "r²SCAN+rVV10": 2.79, "optB88-vdW": 3.19, "BEEF-vdW": 3.15}, "tilt_of_each_tail_degrees": [47, 43], "thickness_Å": 8.7, "each_molecule's_bonds_to_the_face_Å": ["O–Ti 2.08, O–Ti 2.09", "O–Ti 2.07, O–Ti 2.07"], "packings_relaxed_with_the_potential": 80, "DFT's_other_packings_above_it_eV_per_molecule": [0.02, 0.07]}], "between_the_densities": {"molecules_per_nm²_with_the_lowest_energy_per_molecule": {"rev-vdW-DF2": 4.48, "r²SCAN+rVV10": 4.48, "optB88-vdW": 4.48, "BEEF-vdW": 3.74}, "one_density_is_within_0.05_eV_of_the_lowest_in_every_method": true, "energy_of_each_added_molecule_eV": {"from 3.20 to 3.74 per nm²": {"rev-vdW-DF2": -3.2, "r²SCAN+rVV10": -3.4, "optB88-vdW": -3.6, "BEEF-vdW": -3.3}, "from 3.74 to 4.48 per nm²": {"rev-vdW-DF2": -3.4, "r²SCAN+rVV10": -3.9, "optB88-vdW": -4.0, "BEEF-vdW": -2.4}}, "note": "An added molecule's energy is a small difference between two layers, which magnifies their errors several times."}, "structure_of_one_layer": {"molecules_per_nm²": 4.48, "cell_Å": [[5.799, 3.314, 0.0], [-3.314, 5.799, 0.0], [0.0, 0.0, 36.0]], "atoms_Å": ["Ti -0.41 2.07 1.00 held", "N 1.66 2.49 1.00 held", "Ti 1.66 2.49 3.11 held", "N 3.73 2.90 3.11 held", "Ti 3.75 2.89 5.23", "N 0.00 0.00 5.26", "Ti -0.01 0.00 7.38", "N 2.90 7.04 7.38", "Ti 1.24 4.56 1.00 held", "N 3.31 4.97 1.00 held", "Ti 3.31 4.97 3.11 held", "N -0.41 2.07 3.11 held", "Ti -0.44 2.08 5.23", "N 1.66 2.48 5.24", "Ti 1.66 2.49 7.22", "N -1.27 6.23 7.31", "Ti 2.90 7.04 1.00 held", "N -0.83 4.14 1.00 held", "Ti -0.83 4.14 3.11 held", "N 1.24 4.56 3.11 held", "Ti 1.25 4.58 5.23", "N 3.31 4.97 5.26", "Ti 3.33 4.97 7.38", "N 3.72 2.87 7.31", "Ti -1.24 6.21 1.00 held", "N 0.83 6.63 1.00 held", "Ti 0.83 6.63 3.11 held", "N 2.90 7.04 3.11 held", "Ti 2.90 7.04 5.24", "N -0.82 4.14 5.26", "Ti -0.83 4.16 7.39", "N -0.40 2.10 7.31", "Ti 3.73 2.90 1.00 held", "N 0.00 0.00 1.00 held", "Ti 0.00 0.00 3.11 held", "N -1.24 6.21 3.11 held", "Ti -1.25 6.19 5.23", "N 0.82 6.63 5.26", "Ti 0.83 6.61 7.38", "N 1.27 4.54 7.31", "O 0.59 6.36 9.40", "C 0.01 5.39 10.01", "O -0.58 4.42 9.42", "C 0.03 5.41 11.49", "C -0.63 4.41 12.22", "C -0.60 4.43 13.61", "C 0.08 5.45 14.31", "C 0.73 6.45 13.56", "C 0.72 6.42 12.17", "C 0.10 5.48 15.78", "C -0.02 6.70 16.47", "C -0.00 6.73 17.87", "C 0.16 5.55 18.59", "C 0.29 4.33 17.92", "C 0.25 4.29 16.53", "H -1.19 3.64 11.69", "H -1.14 3.66 14.18", "H 1.29 7.23 14.08", "H 1.26 7.18 11.59", "H -0.16 7.62 15.91", "H -0.12 7.69 18.38", "H 0.18 5.58 19.69", "H 0.42 3.40 18.48", "H 0.37 3.34 16.01", "O 5.55 3.59 9.42", "C 4.56 4.15 10.01", "O 3.56 4.70 9.43", "C 4.59 4.18 11.50", "C 5.81 4.17 12.18", "C 5.84 4.21 13.57", "C 4.65 4.21 14.32", "C 3.42 4.20 13.62", "C 3.39 4.20 12.23", "C 4.68 4.22 15.79", "C 3.74 4.95 16.54", "C 3.78 4.96 17.93", "C 4.76 4.23 18.61", "C 5.69 3.48 17.88", "C 5.66 3.48 16.49", "H 6.74 4.17 11.61", "H 6.80 4.25 14.09", "H 2.48 4.17 14.18", "H 2.44 4.19 11.70", "H 2.98 5.54 16.02", "H 3.05 5.55 18.48", "H 4.79 4.23 19.70", "H 6.45 2.90 18.40", "H 6.38 2.88 15.93"]}, "run_times": ["rev-vdW-DF2 relaxation of a molecule in VASP, with the learned potential PET-MAD-S choosing the steps, 2 runs (25 atoms): 323 to 347 s each on 32 vCPUs (AMD EPYC).", "single points of a molecule in VASP, in rev-vdW-DF2, optB88-vdW, BEEF-vdW (25 atoms): 504 s on 32 vCPUs (AMD EPYC).", "single points of a molecule in VASP, in r²SCAN+rVV10 (25 atoms): 459 s on 32 vCPUs (AMD EPYC).", "rev-vdW-DF2 relaxation of a molecule in VASP, with the learned potential PET-MAD-S choosing the steps (2 atoms): 160 s on 8 vCPUs (AMD EPYC).", "single points of a molecule in VASP, in rev-vdW-DF2, optB88-vdW, BEEF-vdW (2 atoms): 206 s on 8 vCPUs (AMD EPYC).", "single points of a molecule in VASP, in r²SCAN+rVV10 (2 atoms): 183 s on 8 vCPUs (AMD EPYC).", "search over packings with the learned potential PET-MAD-S and D3, 2 runs (88 to 104 atoms): 487 to 575 s each on 32 vCPUs (AMD EPYC).", "rev-vdW-DF2 relaxation in VASP, with the learned potential PET-MAD-S choosing the steps, 8 runs (56 to 104 atoms): 2,166 to 3,487 s each on 32 vCPUs (AMD EPYC, Intel Xeon).", "rev-vdW-DF2 relaxation in VASP, with the learned potential PET-MAD-S choosing the steps, 7 runs (24 to 48 atoms): 975 to 2,972 s each on 16 vCPUs (AMD EPYC, Intel Xeon).", "single points in VASP, in rev-vdW-DF2, optB88-vdW, BEEF-vdW, 4 runs (56 to 104 atoms): 2,075 to 4,540 s each on 32 vCPUs (AMD EPYC).", "single points in VASP, in rev-vdW-DF2, optB88-vdW, BEEF-vdW, 4 runs (24 to 48 atoms): 2,056 to 4,457 s each on 16 vCPUs (AMD EPYC, Intel Xeon).", "single points in VASP, in r²SCAN+rVV10, 6 runs (24 to 104 atoms): 2,688 to 12,872 s each on 32 vCPUs (AMD EPYC, Intel Xeon).", "single points in VASP, in rev-vdW-DF2, with spin, 2 runs (88 to 104 atoms): 1,100 to 2,550 s each on 32 vCPUs (AMD EPYC).", "search over packings with the learned potential PET-MAD-S and D3 (48 atoms): 269 s on 16 vCPUs (Intel Xeon).", "single points in VASP, in rev-vdW-DF2, with spin (48 atoms): 1,047 s on 16 vCPUs (Intel Xeon)."]}